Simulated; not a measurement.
{"formula": "ZrAg4", "space_group": "Pnma", "property": "orbital make-up of the electronic states", "method": {"name": "r²SCAN, with Löwdin's projections of the states", "program": "our DFT code", "known_error": "In our tests on 61 crystals, our DFT code and VASP agreed within 0.05 eV on a centre and 1 point on a share nine times in ten, but another choice of orbitals often changes a share by 10 to 60% of itself, and typically moves a centre by 0.1 eV, or by 0.3 for an early metal's d and 0.7 for a metal's p."}, "notes": ["Our DFT code projects the states on free atoms' orbitals, made orthogonal by Löwdin's method, and our own script averages over energy, so counts and shares are approximate.", "A shell's centre is the mean energy of the middle 80% of its filled states, over all its element's atoms, and its marks are the means around their 10% and 90% points. Its count includes its share of the bonds, so a formally empty shell has one too.", "Energies are from the Fermi level, and states are counted down to −12 eV, or −17 for Zr 4d. A shell may have gaps between its marks, so its centre is a mean and needn't be a level. Weight in a distant band can pull a mark far out, and the centre too.", "Densities of states are of both spins, and are converged to about 5%, except beside narrow peaks and in dips. Those at the Fermi level are averaged over about 0.1 eV, so beside a steep edge they take in its tail.", "The rest of the states lies in shells that aren't named, such as most elements' outer s, or in no orbital, as between the atoms. Most metals' empty p shells aren't projected on, so their neighbours' counts and shares take in part of that weight."], "structure": {"cell": {"a": 5.07, "b": 4.904, "c": 14.483}, "sites": [["Zr", "4c", 0.1548, 0.25, 0.0964], ["Ag", "4c", 0.1548, 0.25, 0.2988], ["Ag", "4c", 0.1599, 0.25, 0.502], ["Ag", "4c", 0.1725, 0.25, 0.8962], ["Ag", "4c", 0.1742, 0.25, 0.7002]], "relaxed_in": "r²SCAN", "starting_structure": "a guess, made by putting other elements into another crystal's structure, and relaxing or resizing it with learned potentials"}, "values": {"filled_shells": {"Zr 4d": {"electrons_per_atom": 3.2, "centre_eV": -2.22, "lower_mark_eV": -6.1, "upper_mark_eV": -0.3}, "Ag 4d": {"electrons_per_atom": 9.8, "centre_eV": -5.19, "lower_mark_eV": -6.4, "upper_mark_eV": -3.9}}, "states_at_the_fermi_level_per_eV_per_atom": 0.43, "mean_states_per_eV_per_atom_in_ranges_from_the_fermi_level": {"−1.5 to 0 eV": 0.42, "−0.3 to 0 eV": 0.37, "0 to 0.3 eV": 0.35, "0 to 1.5 eV": 0.58}, "shares_at_the_fermi_level_percent": {"Zr 4d": 57, "Ag 4d": 10, "the rest": 33}, "states_at_the_fermi_level_per_eV_per_atom_of_its_element": {"Zr 4d": 1.24, "Ag 4d": 0.051}}, "ground_state": {"method": "r²SCAN", "program": "our DFT code", "energy_above_hull_meV_per_atom": 14, "magnetic_order": "none"}, "notes_on_the_results": {"notes": ["Within 1.5 eV of the Fermi level the density of states, per eV and atom and averaged over about 0.1 eV, is highest (1.00) at the upper end of that range. Within 1.5 eV of the Fermi level it is lowest (0.29) at −0.30 eV."]}, "run_times": {"this_property": ["Our DFT code, r²SCAN single point with density of states (20 atoms, 147 k-points, 910-point k-mesh for the density of states): 1.8 min on 16 vCPUs (Intel Xeon)."]}}